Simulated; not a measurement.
{"formula": "MgPTe3", "space_group": "C2/m", "property": "effective masses", "method": {"name": "r²SCAN+rVV10 without spin–orbit coupling or phonons, as the bare bands' conductivity masses, averaged over each edge's carriers at 300 K", "program": "The DFT code and BoltzTraP2 26.3.1", "known_error": "In our tests against HSE06 with spin–orbit coupling, r²SCAN's mean masses were 8% off for the electrons of 12 semiconductors and 13% off for the holes of nine, which were mostly too light."}, "notes": ["The layers lie in the ab plane.", "A carrier's mass is the harmonic mean over directions.", "The distance to the next band is the least at one k-point, among the states within 0.1 eV of the edge.", "Spin–orbit coupling on its heavy atoms can change the masses markedly.", "Coordinates of k are in the reciprocal axes of the conventional cell.", "The remaining notes are on the crystal's structure and ground state.", "Without spin–orbit coupling, a narrow gap in r²SCAN+rVV10 of a compound of Sb, Te, Hg or Tl can be too wide as well as too narrow."], "values": {"electron_mass_mₑ": 0.45, "electron_masses_by_direction_mₑ": {"along b": 0.33, "at 17° from [10−1]": 0.39, "at 12° from [101]": 1.1}, "electron_mass_within_layers_mₑ": 0.37, "electron_density_of_states_mass_mₑ": 0.77, "effective_density_of_conduction_states_at_300_K_per_cm3": 1.7e+19, "conduction_bottom_at": "near k = (0.64, 0, 0.03)", "distance_to_the_next_conduction_band_eV": 0.16, "hole_mass_mₑ": 0.66, "hole_masses_by_direction_mₑ": {"along b": 0.47, "at 6° from a": 0.49, "at 6° from the normal to the ab plane": 2.7}, "hole_mass_within_layers_mₑ": 0.48, "hole_density_of_states_mass_mₑ": 1.3, "effective_density_of_valence_states_at_300_K_per_cm3": 3.7e+19, "valence_top_at": "near k = (0.33, 1, −0.33)", "distance_to_the_next_valence_band_eV": 0.26}, "structure": {"cell": {"a": 6.957, "b": 12.052, "c": 7.622, "beta": 107.27}, "sites": [["Mg", "4g", 0, 0.1668, 0], ["P", "4i", 0.4499, 0, 0.8452], ["Te", "4i", 0.2465, 0, 0.2532], ["Te", "8j", 0.2501, 0.3322, 0.2536]], "relaxed_in": "r²SCAN+rVV10", "starting_structure": "a guess, made by putting other elements into another crystal's structure, and relaxing or resizing it with learned potentials"}, "ground_state": {"method": "r²SCAN+rVV10", "program": "dft", "energy_above_hull_meV_per_atom": 52, "magnetic_order": "none"}, "run_times": {"this_property": ["r²SCAN+rVV10 single point with band energies, 6 runs (10 atoms, 40 k-points): from 10 s (bands at 55 k-points) to 21 s (bands at 320 k-points) on 16 vCPUs (AMD EPYC), summing to 1.7 min.", "r²SCAN+rVV10 single point with band energies (10 atoms, 40 k-points, bands at 2 k-points): 11 s on 4 vCPUs (AMD EPYC).", "BoltzTraP2, band interpolation and Boltzmann transport (10 atoms, 6 bands, 719 irreducible k-points): 28 s on 4 vCPUs (Intel Xeon).", "Together these used 30 vCPU-minutes."]}}